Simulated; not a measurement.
{"property": "ideal shear strength", "host": "Ge", "host_structure": "diamond-cubic", "load": "shear on (1 1 1) along [1 1 -2]", "guest": "In on 1 of 16 Ge sites", "cell": "Ge15In", "series": ["The ideal strength of diamond-cubic Ge in shear on (1 1 1) along [1 1 -2], with a guest on 1 of 16 Ge sites", "The ideal strength of diamond-cubic Ge in shear on (1 1 1) along [1 1 -2], by its share of In on Ge sites"], "definition": "The crystal's (1 1 1) planes, whose normal is z, are sheared evenly towards [1 1 -2], which is x, with its atoms and the other five stresses relaxed. The guests form an ordered, neutral superlattice, whether or not so much would dissolve. Its planes of guests can set the peak, so a random solution's strength may be quite different. The ideal strength is the first peak of the true stress against the engineering strain, along a path that keeps the cell's periodicity and the symmetry that the load leaves. It is an upper bound for a crystal with no defects, and real ones usually fail far below it.", "method": "r²SCAN, PBEsol and RPBE each relaxed the crystal and followed its own path, in VASP 6.6.1 (a patched build), in a cell of 16 atoms with 216 k-points and Gaussian smearing of 0.1 eV. All values are from plane waves to 600 eV and the PAW datasets Ge_d_GW and In_d_GW. Stresses were corrected for the basis's Pulay stress. An optimiser of ours relaxed whatever the load's symmetry leaves free, until what was left should change the stress by about 1% or 0.02 GPa, though a point, even the peak, can be some 6% high where the crystal is about to give way. The highest point was then nudged, within that symmetry, and relaxed again more tightly. A fall of under 2% or 0.1 GPa isn't counted as a peak. The peak is the highest calculated point, so its strain can be off by half a step, and its stress can be about 2% low. HSE06 is a single point at r²SCAN's peak, on 8 k-points. Its stress is the slope of its energy along that path, with r²SCAN's change to the finer mesh added, so it only estimates its own peak. The runs had no spin, and at the highest stress a start from parallel moments found no lower state. With no load, the cell was also relaxed from a shake, which found nothing over 0.015 eV lower. It was then relaxed with each unlike bond of the guest pulled open by 1 Å, which found nothing over 0.01 eV lower. The pure host's path, on its own usual k-mesh, was tested near its highest stress, and further back if it was unstable there. The test took the phonons by finite displacements (Phonopy), at the 16 wavevectors of a supercell of 32 atoms with 64 k-points, and long waves in every direction from the elastic constants under that stress. It misses instabilities at other wavevectors, and any that has healed by that strain. Wavevectors are in the conventional cell's reciprocal vectors. Gaps are those on the k-mesh. There is no spin–orbit coupling, zero-point motion or temperature.", "known_errors": "Values of this sort haven't been checked against measurements. In a sample of cases, a finer k-mesh with less smearing moved most peaks by under 1%, but several metals' by up to 7%. Where a curve pauses, the mesh can also decide whether that pause counts as the first peak, and so change the value severalfold. Single points in a second code, our DFT code, on the same structures gave most peak stresses within 2%, and all over 1 GPa within 6%. Where PBEsol's peak was estimated in the same way as HSE06's, as a test, it missed that functional's own by 1% at the median, but by over 10% in a few cases. With free carriers the first slope is less certain than the peak. On the finer mesh with less smearing it rose by 6% with B in Si, though it didn't move with Si in AlN.", "doubts": ["Some of these results are doubtful; see the notes after them."], "peak_stress_GPa": {"r2SCAN": 5.42, "PBEsol": 4.13, "RPBE": 4.31, "HSE06": 5.82}, "agreement": "The methods span 1.69 GPa, or 34% of their mean size.", "strain_at_the_peak_percent": {"r2SCAN": 25.9, "PBEsol": 24.5, "RPBE": 24.5}, "how_the_path_ends": {"r2SCAN, PBEsol and RPBE": "The stress passes through a smooth peak."}, "earlier_instability": "Whether a distortion that the path forbids sets in earlier wasn't tested. In r²SCAN, in the pure host, no tested phonon or long wave is clearly unstable at a strain of 24.5%, where the stress is 98% of its highest.", "pure_host_peak_stress_on_the_same_k_points_GPa": {"r2SCAN": 6.19, "PBEsol": 4.73, "RPBE": 4.94}, "change_from_the_pure_host_percent": {"r2SCAN": -12.4, "PBEsol": -12.8, "RPBE": -12.7}, "agreement_on_the_change": "The methods agree on the sign. They span 0.4 percentage points, or 3% of their mean size.", "unstrained_crystal": {"space_group": "F-43m (216)", "conventional_cell_to_which_the_indices_refer_as_a_mean_over_the_supercell": {"r2SCAN": {"a_ang": 5.742}, "PBEsol": {"a_ang": 5.733}, "RPBE": {"a_ang": 5.88}}, "volume_that_the_guest_adds_good_to_about_1_r2SCAN_ang3": 11.9, "structure_r2SCAN": {"cell_ang": [[-2.344, 4.06, 6.63], [-2.344, -4.06, 6.63], [4.688, 0.0, 6.63]], "atoms_ang": ["Ge 0.000 0.000 2.557", "Ge 2.329 0.000 3.325", "Ge 2.277 0.000 5.778", "Ge -1.165 -2.017 3.325", "Ge -1.139 -1.972 5.778", "Ge 1.165 -2.017 6.619", "Ge 1.172 -2.030 9.116", "Ge -1.165 2.017 3.325", "Ge -1.139 1.972 5.778", "Ge 1.165 2.017 6.619", "Ge 1.172 2.030 9.116", "Ge -2.329 0.000 6.619", "Ge -2.344 0.000 9.116", "Ge 0.000 0.000 9.945", "Ge 0.000 0.000 12.430", "In 0.000 0.000 0.000"]}}, "path_r2SCAN": {"columns": ["strain_percent", "stress_GPa", "energy_meV_per_atom", "volume_change_percent", "strain_along_z_percent", "the_Ge–Ge_bond_that_stretches_most_ang", "gap_eV"], "rows": ["0.0 | 0.0 | 0.0 | 0.0 | 0.0 | 2.453 | 0.0", "1.4 | 0.41 | 0.4 | 0.0 | 0.0 | 2.456 | 0.0", "3.5 | 1.07 | 2.7 | 0.0 | -0.1 | 2.461 | 0.0", "7.0 | 2.11 | 11.0 | 0.0 | 0.0 | 2.469 | 0.0", "10.5 | 3.1 | 24.8 | -0.2 | -0.1 | 2.479 | 0.0", "14.0 | 3.95 | 43.4 | -0.3 | 0.0 | 2.489 | 0.0", "17.5 | 4.65 | 66.4 | -0.4 | 0.0 | 2.501 | 0.0", "21.0 | 5.15 | 92.6 | -0.6 | 0.0 | 2.514 | 0.0", "24.5 | 5.4 | 121.1 | -1.1 | -0.1 | 2.526 | 0.0", "25.9 | 5.42 | 132.7 | -1.3 | -0.1 | 2.531 | 0.0", "28.0 | 5.38 | 150.2 | -1.6 | -0.1 | 2.536 | 0.0", "31.5 | 5.35 | 179.1 | -2.2 | -0.2 | 2.546 | 0.0", "35.0 | 5.27 | 207.7 | -3.0 | -0.5 | 2.553 | 0.0"]}, "path_PBEsol_strain_percent_and_stress_GPa": "0.0 0.0; 1.4 0.36; 3.5 0.94; 7.0 1.83; 10.5 2.67; 14.0 3.33; 17.5 3.83; 21.0 4.12; 24.5 4.13; 28.0 3.98", "path_RPBE_strain_percent_and_stress_GPa": "0.0 0.0; 1.4 0.34; 3.5 0.88; 7.0 1.71; 10.5 2.51; 14.0 3.17; 17.5 3.72; 21.0 4.14; 24.5 4.31; 28.0 4.23; 31.5 4.13", "at_the_highest_stress_r2SCAN": {"space_group": "Cm (8)", "stresses_xx_yy_zz_yz_xz_xy_GPa_tension_positive": [0.01, 0.01, 0.0, 0.0, 5.42, 0.0], "bonds_in_the_cell_with_their_lengths_unstrained_and_here_ang": ["4 Ge–Ge: 2.45 to 2.53", "1 Ge–In: 2.56 to 2.64", "1 Ge–In: 2.56 to 2.63", "1 Ge–Ge: 2.50 to 2.56", "3 Ge–Ge: 2.50 to 2.55", "1 Ge–Ge: 2.49 to 2.53", "2 Ge–Ge: 2.50 to 2.54", "6 more sets", "2 Ge–Ge: 2.49 to 2.47", "2 Ge–Ge: 2.50 to 2.47", "2 Ge–Ge: 2.45 to 2.41"], "structure": {"cell_ang": [[-0.519, 4.205, 6.623], [-0.519, -4.205, 6.623], [6.19, 0.0, 6.623]], "atoms_ang": ["Ge 0.769 0.000 2.546", "Ge 3.104 0.000 3.295", "Ge 3.680 0.000 5.672", "Ge -0.274 -2.085 3.349", "Ge 0.411 -2.014 5.784", "Ge 2.793 -2.084 6.632", "Ge 3.536 -2.077 9.060", "Ge -0.274 2.085 3.349", "Ge 0.411 2.014 5.784", "Ge 2.793 2.084 6.632", "Ge 3.536 2.077 9.060", "Ge -0.569 0.000 6.668", "Ge 0.156 0.000 9.116", "Ge 2.545 0.000 9.961", "Ge 3.218 0.000 12.394", "In -0.079 0.000 0.049"]}}, "gaps_there_on_HSE06's_mesh_eV": {"HSE06": 0.0, "r2SCAN": 0.0}, "notes_on_the_results": {"doubts": ["HSE06's estimate is rough, since on its coarser k-mesh the same estimate of r²SCAN's own stress is 34% off."]}, "run_times": ["r²SCAN relaxation of the crystal, in VASP, 2 runs (2 atoms): 35 to 154 s each on 16 vCPUs (AMD EPYC).", "r²SCAN relaxations of the crystal with its guest, in VASP (16 atoms): 2,582 s on 32 vCPUs (AMD EPYC).", "r²SCAN relaxation of the crystal, in VASP (16 atoms): 9,468 s on 32 vCPUs (AMD EPYC).", "r²SCAN relaxations along the path, in VASP, 13 runs (16 atoms): 1,390 to 4,383 s each on 32 vCPUs (AMD EPYC, Intel Xeon).", "r²SCAN relaxations along the path, in VASP, 7 runs (2 atoms): 726 to 1,581 s each on 16 vCPUs (AMD EPYC, Intel Xeon).", "r²SCAN phonons and stiffness of the unstrained crystal, in VASP (32 atoms): 3,230 s on 32 vCPUs (AMD EPYC).", "r²SCAN phonons and stiffness of the strained crystal, in VASP (32 atoms): 5,854 s on 32 vCPUs (Intel Xeon).", "r²SCAN single point at the peak, and a trial of moments, in VASP (16 atoms): 1,941 s on 32 vCPUs (AMD EPYC).", "HSE06 single point at the peak, in VASP (16 atoms): 5,352 s on 32 vCPUs (AMD EPYC).", "r²SCAN single point at the peak, in VASP (16 atoms): 228 s on 32 vCPUs (AMD EPYC).", "PBEsol relaxation of the crystal, in VASP (16 atoms): 420 s on 32 vCPUs (Intel Xeon).", "PBEsol relaxations along the path, in VASP, 6 runs (16 atoms): 1,477 to 2,649 s each on 32 vCPUs (AMD EPYC, Intel Xeon).", "PBEsol relaxation of the crystal, in VASP (2 atoms): 47 s on 16 vCPUs (AMD EPYC).", "PBEsol relaxations along the path, in VASP (2 atoms): 526 s on 16 vCPUs (AMD EPYC).", "RPBE relaxation of the crystal, in VASP (16 atoms): 1,621 s on 32 vCPUs (Intel Xeon).", "RPBE relaxations along the path, in VASP, 8 runs (16 atoms): 1,776 to 3,232 s each on 32 vCPUs (AMD EPYC, Intel Xeon).", "RPBE relaxation of the crystal, in VASP (2 atoms): 286 s on 16 vCPUs (AMD EPYC).", "RPBE relaxations along the path, in VASP (2 atoms): 551 s on 16 vCPUs (AMD EPYC)."]}